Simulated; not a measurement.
{"property": "nucleation of a metal on a surface: a small cluster, flat against heaped", "metal": "Mg", "atoms": 4, "substrate": "W(110)", "series": ["Mg clusters on W(110), by the number of atoms", "Clusters of 4 atoms on W(110), by the metal", "Clusters of 4 Mg atoms, by the substrate"], "slab": "The slab was cut from the bulk crystal, and its lowest 48 atoms are held. Its cell has 96 atoms.", "method": "Plane-wave PAW DFT, with a dipole correction, a 3×3 k-mesh and 0.15 eV of Gaussian smearing, from which the energies are extrapolated to none. r²SCAN+rVV10 (cutoff 450 eV) chose the structures. RPBE (420 eV) and PBEsol (420 eV) relaxed those again wherever they give a value, with no wider search. Each of these has its own lattice constant. In the DFT code each final energy had a search for lower electronic states with collinear spins, which doesn't try every magnetic order. There is no spin–orbit, zero-point or thermal term, and no vibrations were calculated. The free atom is in each method's lowest state, which needn't be the real atom's.", "search": "The learned potentials PET-MAD-S v1.6.0 and PET-OMat-S v1.0.0 (with D3) relaxed 200 random, grown and altered starts, and any that split or came within 4.3 Å of its periodic image was dropped. r²SCAN+rVV10 at 450 eV on a 2×2 k-mesh shifted off Γ began to relax 14 of their low structures, and went on with 6, of which 2 had the full settings. A potential also chose some of the relaxations' steps, but every structure here ends on DFT's own forces (at most 0.06 eV/Å, or 0.08 in the other relaxed methods).", "definitions": "A cluster is heaped if an atom sits on top of others, or stands over 1.2 Å above one and clearly further from the slab, so an upright one counts. Any other is called flat, and can be tilted, puckered or even three-dimensional. Either may be a saddle. One under which a bond of the slab has parted counts apart, as reacted. Reactions, alloying and defects weren't searched for. But for their difference, the energies are of the lower of flat and heaped, and a positive binding is a gain.", "known_errors": "This method missed our own marks against measurements. In r²SCAN+rVV10, dimers' binding on metals had a median error of 47% (0.09 eV; always guessing the measured median gives 34%), too strong in 6 of 14, with the right sign in 10 of 11 changes over 0.1 eV. Lone atoms' binding, nearly all on metals, had a median error of 26% (0.53 eV; always guessing the measured median gives 15%), too strong in 21 of 26, with the right sign in 48 of 62 changes over 0.1 eV. Whether the flat cluster of six is the lower gave the observed wetting in 50 of 59 pairs, and wrongly said 'wets' in 9 and 'does not wet' in 0, while guessing that metals alone are wetted gets 50. No nitride, silica or passivated face was among these. A search of twice the effort from another seed, on 25 random pairs of this sort, ended over 0.1 eV lower for 8 of 129 structures and as much higher for 1 (by at most 1.2 eV, or 11% of that one's binding against free atoms). It found 6 forms that the first hadn't, and missed 3. With a denser mesh (and a metal one layer thicker) or a wider sheet, the binding per atom of 12 clusters of four against free atoms moved by at most 0.09 eV (2%). Heaped less flat moved by at most 0.11 eV (10% of its mean size), but for one case whose new search missed the lowest heap, by 2.0 eV.", "doubts": ["Some of these results are doubtful; see the notes after them."], "energies_eV": {"heaped less flat, for the whole cluster (positive if flat is lower)": {"r²SCAN+rVV10": 1.7, "RPBE": 1.31, "PBEsol": 1.6}, "binding per atom, against lone adatoms": {"r²SCAN+rVV10": 0.04, "RPBE": 0.07, "PBEsol": 0.06}, "binding of the last atom, against a lone adatom": {"r²SCAN+rVV10": 0.05, "RPBE": 0.11, "PBEsol": 0.11}, "energy per atom over the bulk metal": {"r²SCAN+rVV10": -0.66, "RPBE": -0.5, "PBEsol": -0.62}, "binding per atom, against free atoms": {"r²SCAN+rVV10": 2.47, "RPBE": 1.84, "PBEsol": 2.34}, "binding against two clusters, of 2 and 2 atoms": {"r²SCAN+rVV10": 0.11, "RPBE": 0.16, "PBEsol": 0.16}}, "agreement_on_the_sign": {"heaped less flat, for the whole cluster (positive if flat is lower)": "all 3 methods agree", "binding per atom, against lone adatoms": "too close to tell, as a value is within 0.04 eV of zero"}, "structures_in_r²SCAN+rVV10": {"surface_cell_ang": [[10.95, -7.74], [7.3, 10.33]], "flat": {"shape": "planar", "raised_atoms": 0, "distances_between_neighbours_ang": [3.08, 3.08, 3.11, 3.26, 3.26], "each_atom's_nearest_in_the_slab_ang": ["W 2.80, W 2.84, W 3.05", "W 2.76, W 2.81, W 3.14", "W 2.76, W 2.81, W 3.14", "W 2.80, W 2.84, W 3.05"], "heights_over_the_clean_slab's_highest_atom_but_H_ang": [2.33, 2.28, 2.28, 2.33], "largest_move_of_a_slab_atom_but_H_ang": 0.08, "bader_charge_e": 4.61, "atoms'_Hirshfeld_moments_muB": [0.0, 0.0, 0.0, 0.0], "moment_of_the_cell_muB": 0.0, "work_function_eV": 3.94, "binding_within_the_cluster_lifted_off_and_frozen_eV": 0.87, "binding_of_that_frozen_cluster_to_the_slab_eV": 9.02, "distance_to_its_periodic_image_ang": 8.0, "atoms_from_its_middle_ang": ["Mg 1.54 -0.16 0.02", "Mg -0.47 -2.72 -0.02", "Mg 0.47 2.72 -0.02", "Mg -1.54 0.16 0.02"], "nearest_slab_atoms_ang": ["W 1.39 3.92 -2.33", "W -1.39 -3.92 -2.33", "W -0.44 1.31 -2.28", "W 0.44 -1.31 -2.28", "W -2.31 -1.35 -2.26", "W 2.31 1.35 -2.26", "W 3.20 -1.28 -2.28", "W -3.20 1.28 -2.28", "W 1.36 -3.89 -2.29", "W -1.36 3.89 -2.29"]}, "heaped": {"shape": "three-dimensional", "raised_atoms": 1, "distances_between_neighbours_ang": [3.03, 3.11, 3.11, 3.19, 3.19, 3.35], "each_atom's_nearest_in_the_slab_ang": ["W 2.79, W 2.83, W 3.18, W 3.19", "W 2.86, W 2.86, W 2.92", "W 2.79, W 2.83, W 3.18, W 3.19", "W 4.83"], "heights_over_the_clean_slab's_highest_atom_but_H_ang": [2.31, 2.35, 2.31, 4.77], "largest_move_of_a_slab_atom_but_H_ang": 0.07, "bader_charge_e": 3.1, "atoms'_Hirshfeld_moments_muB": [0.0, 0.0, 0.0, 0.0], "moment_of_the_cell_muB": 0.0, "work_function_eV": 3.86, "binding_within_the_cluster_lifted_off_and_frozen_eV": 1.69, "binding_of_that_frozen_cluster_to_the_slab_eV": 6.5, "distance_to_its_periodic_image_ang": 9.3, "atoms_from_its_middle_ang": ["Mg 1.70 0.84 -0.63", "Mg -1.48 1.05 -0.59", "Mg -0.23 -1.89 -0.63", "Mg 0.01 -0.01 1.84"], "nearest_slab_atoms_ang": ["W 2.60 2.10 -2.96", "W -1.11 -3.15 -2.96", "W 0.73 -0.52 -2.91", "W -0.14 2.10 -2.89", "W -2.03 -0.56 -2.89", "W -2.92 2.06 -2.91", "W 3.47 -0.51 -2.90", "W 1.64 -3.10 -2.90"]}}, "lone_adatom": {"binding_against_the_free_atom_eV": {"r²SCAN+rVV10": 2.43, "RPBE": 1.76, "PBEsol": 2.27}, "in_r²SCAN+rVV10": {"each_atom's_nearest_in_the_slab_ang": ["W 2.77, W 2.78, W 3.13, W 3.14"], "heights_over_the_clean_slab's_highest_atom_but_H_ang": [2.24], "largest_move_of_a_slab_atom_but_H_ang": 0.04, "bader_charge_e": 1.18, "atoms'_Hirshfeld_moments_muB": [0.0], "moment_of_the_cell_muB": 0.0, "work_function_eV": 4.46}}, "free_atom's_unpaired_electrons": {"r²SCAN+rVV10": 0.0, "RPBE": 0.0, "PBEsol": 0.0}, "bulk_metal_cohesive_energy_eV": {"r²SCAN+rVV10": 1.82, "RPBE": 1.33, "PBEsol": 1.72}, "clean_slab_in_r²SCAN+rVV10": {"work_function_eV": 4.98}, "other_runs": "Those of the lone adatom, the clean slab and the other references are in this pair's record of two atoms, and each smaller cluster's in its own.", "notes_on_the_results": {"doubts": ["The program questioned the state or energy of the heaped cluster of 3 in r²SCAN+rVV10 (density_in_vacuum), the heaped cluster of 3 in RPBE (density_in_vacuum) and the heaped cluster of 3 in PBEsol (density_in_vacuum)."]}, "run_times": ["search for a cluster's structures on the learned potential PET-MAD-S v1.6.0 (100 atoms): 426 s on 8 vCPUs (AMD EPYC).", "search for a cluster's structures on the learned potential PET-OMat-S v1.0.0 (100 atoms): 381 s on 8 vCPUs (AMD EPYC).", "r²SCAN+rVV10 points of a first look at a cluster (first steps chosen on PET-MAD-S v1.6.0, corrected to them), in the DFT code, 5 runs (100 atoms): 164 to 417 s each on 8 vCPUs (AMD EPYC, AMD EPYC 9755).", "r²SCAN+rVV10 points of a first look at a cluster (first steps chosen on PET-OMat-S v1.0.0, corrected to them), in the DFT code, 9 runs (100 atoms): 180 to 348 s each on 8 vCPUs (AMD EPYC, AMD EPYC 9755, Intel Xeon).", "r²SCAN+rVV10 points that relax a cluster (first steps chosen on PET-OMat-S v1.0.0, corrected to them), in the DFT code, 4 runs (100 atoms): 202 to 3,384 s each on 8 vCPUs (AMD EPYC, Intel Xeon).", "r²SCAN+rVV10 points that relax a cluster, with the search for lower states (first steps chosen on PET-MAD-S v1.6.0, corrected to them), in the DFT code, 2 runs (100 atoms): 498 to 2,368 s each on 32 vCPUs (AMD EPYC, Intel Xeon).", "RPBE points that relax a cluster, with the search for lower states (first steps chosen on PET-MAD-S v1.6.0, corrected to them), in the DFT code, 2 runs (100 atoms): 194 to 231 s each on 32 vCPUs (AMD EPYC).", "PBEsol points that relax a cluster, with the search for lower states (first steps chosen on PET-MAD-S v1.6.0, corrected to them), in the DFT code, 2 runs (100 atoms): 143 to 188 s each on 32 vCPUs (AMD EPYC).", "r²SCAN+rVV10 single points of a cluster lifted off its slab, with the search for lower states, in the DFT code, 2 runs (4 atoms): 114 to 172 s each on 8 vCPUs (Intel Xeon)."]}